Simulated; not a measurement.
{"formula": "ZrNi2Cu", "space_group": "Pmmn", "property": "Bader charges", "method": {"name": "r²SCAN, with Bader's analysis of the density", "program": "our DFT code", "known_error": "In our tests on over 100 crystals, our DFT code's and VASP's mean charges of an element differed by 0.01 e in the median, and by about 0.3 e at most, in perchlorates, where our DFT code's match a calculation with all the electrons."}, "notes": ["A Bader charge is not an oxidation state: in a salt it's usually smaller, and in an alloy it also counts how the atoms share the space.", "Our own script averages the atoms' charges, and gives any maximum of the density on a bond between two like atoms of a non-metal or metalloid to those atoms.", "Electrons between the atoms, as in an electride, count as an atom's unless the density has a maximum there."], "structure": {"origin_choice": 2, "cell": {"a": 4.302, "b": 5.336, "c": 4.634}, "sites": [["Zr", "2a", 0.25, 0.25, 0.1601], ["Ni", "4e", 0.25, 0.0056, 0.664], ["Cu", "2b", 0.25, 0.75, 0.2161]], "relaxed_in": "r²SCAN", "starting_structure": "a guess, made by putting other elements into a known structure and scaling its cell"}, "values": {"mean_charges_e": {"Zr": 1.58, "Ni": -0.59, "Cu": -0.4}, "mean_basin_volumes_Å3": {"Zr": 12.7, "Ni": 13.7, "Cu": 13.2}}, "ground_state": {"method": "r²SCAN", "program": "our DFT code", "energy_above_hull_meV_per_atom": 43, "magnetic_order": "none"}, "run_times": {"this_property": ["Our DFT code, r²SCAN single point with Bader charges (8 atoms, 864 k-points): 41 s on 4 vCPUs (AMD EPYC)."]}}